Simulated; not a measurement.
{"material": "amorphous Ge₂₄S₆₁.₆Te₁₄.₄", "family": "chalcogenide glasses", "design": {"Ge": 24, "As": 0, "Sb": 0, "Si": 0, "Ga": 0, "chalcogens": {"S": 81, "Te": 19}}, "nominal_atomic_percent": {"Ge": 24, "S": 61.56, "Te": 14.44}, "method": "One small cell of this glass, which a learned potential quenched from the melt. r²SCAN-D3 in the DFT code relaxed the atoms without spin, in a cell whose volume the potential had set, and HSE06 was run on the result. A gap lies between a cell's highest filled and lowest empty levels at Γ. The gap without tail states leaves about four orbitals per hundred atoms out of each band. The formation energy is from the elements' crystals, with no correction. The quench is many orders of magnitude faster than any real melt's, and the glass has no hydrogen or pores, so a deposited film may be denser or lighter. This composition may crystallise or unmix when it is really melted. In tests r²SCAN-D3 lowered the potential's resting cells by 20 to 75 meV/atom, so the potential's structures are approximate.", "check_against_measurements": "None of these values has been checked against measurements.", "atoms_in_the_cell": {"Ge": 19, "S": 49, "Te": 12}, "shows_crystalline_order": false, "formation_energy_ev_per_atom": -0.172, "r2scan_gap_ev": 1.206, "r2scan_gap_without_tail_states_ev": 1.917, "hse06_gap_ev": 1.735, "hse06_gap_without_tail_states_ev": 2.529, "relaxation": {"converged": true, "steps": 22, "energy_change_ev": -2.385, "largest_force_left_ev_per_angstrom": 0.043}, "structure_from_the_learned_potential": {"cubic_cell_side_angstrom": 13.532, "positions_angstrom": {"Ge": [[1.611, 5.931, 1.788], [5.248, 8.474, 11.736], [2.137, 7.467, 12.8], [4.015, 5.247, 4.06], [4.036, 1.128, 9.869], [10.323, 10.95, 9.007], [10.426, 13.188, 6.166], [11.969, 2.821, 10.853], [7.735, 6.326, 12.465], [13.144, 0.588, 12.429], [9.182, 3.246, 13.04], [0.479, 10.77, 13.172], [6.272, 3.354, 11.185], [3.937, 1.907, 4.962], [4.091, 8.237, 6.019], [2.447, 0.209, 6.903], [6.62, 7.585, 4.109], [13.062, 11.853, 7.244], [8.635, 8.941, 10.447]], "S": [[12.352, 0.431, 6.981], [7.01, 5.37, 10.586], [1.72, 11.615, 6.913], [12.474, 5.497, 8.962], [6.395, 0.485, 3.249], [12.851, 0.572, 1.095], [4.192, 10.254, 5.056], [11.846, 10.705, 0.233], [2.737, 6.936, 4.795], [0.676, 10.351, 3.019], [9.514, 8.275, 1.809], [10.091, 2.928, 5.481], [0.917, 5.63, 13.22], [9.718, 2.235, 1.439], [9.563, 7.469, 11.854], [3.327, 8.512, 8.091], [13.443, 6.307, 3.206], [2.857, 7.762, 1.36], [2.004, 1.172, 8.88], [7.997, 4.823, 0.534], [12.26, 3.449, 8.708], [7.964, 1.936, 11.692], [6.122, 7.355, 6.266], [4.74, 1.685, 2.885], [0.877, 5.903, 8.429], [2.774, 4.168, 2.54], [12.519, 11.204, 9.31], [1.794, 11.001, 1.463], [0.869, 9.025, 11.808], [1.08, 12.531, 11.89], [9.207, 1.135, 5.02], [9.129, 12.449, 7.833], [6.677, 13.192, 1.373], [9.753, 8.852, 8.49], [6.431, 7.821, 13.493], [5.859, 5.842, 2.929], [5.283, 2.86, 9.228], [12.083, 10.362, 5.847], [6.46, 8.761, 9.861], [9.363, 10.981, 11.036], [4.513, 3.914, 5.794], [11.278, 0.709, 11.162], [4.616, 0.286, 6.352], [10.787, 4.366, 11.957], [3.713, 6.892, 11.314], [1.739, 1.508, 5.2], [10.847, 11.555, 4.687], [4.78, 3.383, 12.842], [0.417, 2.602, 11.862]], "Te": [[5.695, 9.87, 3.181], [6.277, 12.203, 11.799], [12.295, 2.851, 4.49], [9.217, 7.547, 3.997], [4.141, 10.674, 12.557], [12.202, 9.159, 2.046], [10.461, 13.48, 1.159], [11.865, 4.632, 2.431], [3.695, 1.256, 12.487], [0.95, 8.246, 7.766], [8.12, 11.258, 1.708], [5.341, 12.495, 9.219]]}}, "structure_relaxed_by_dft": {"cubic_cell_side_angstrom": 13.532, "positions_angstrom": {"Ge": [[1.506, 6.101, 1.691], [5.16, 8.67, 11.964], [2.019, 7.687, 12.769], [3.879, 4.901, 3.958], [4.13, 1.239, 9.918], [10.141, 10.909, 8.714], [10.497, 13.345, 5.997], [11.877, 3.05, 10.741], [7.783, 6.455, 12.469], [13.121, 0.814, 12.09], [9.166, 3.295, 13.081], [0.4, 11.078, 12.934], [6.273, 3.565, 11.192], [3.866, 1.435, 4.758], [4.224, 7.79, 6.064], [2.553, 0.076, 6.943], [6.784, 6.671, 4.396], [13.077, 11.88, 7.245], [8.518, 9.135, 10.423]], "S": [[12.392, 0.456, 7.021], [7.089, 5.54, 10.576], [1.741, 11.565, 7.321], [12.425, 5.897, 9.645], [6.62, 0.969, 2.877], [12.807, 0.722, 0.768], [4.834, 9.785, 5.2], [11.777, 10.849, 13.471], [2.816, 6.727, 4.709], [0.283, 10.544, 2.726], [9.024, 7.964, 2.298], [10.632, 3.104, 5.662], [0.773, 5.871, 13.129], [9.675, 2.294, 1.482], [9.479, 7.802, 11.926], [3.233, 8.441, 7.951], [13.305, 6.518, 3.052], [2.747, 7.933, 1.352], [2.224, 1.402, 8.695], [8.154, 5.004, 0.553], [11.82, 4.122, 8.757], [7.913, 2.095, 11.69], [6.017, 6.554, 6.481], [4.556, 1.153, 2.66], [0.927, 6.014, 9.564], [2.506, 4.185, 2.344], [12.319, 11.005, 9.129], [1.626, 11.208, 1.296], [1.012, 9.342, 11.66], [0.982, 12.708, 11.502], [9.406, 1.548, 5.102], [9.089, 12.393, 7.42], [7.181, 12.698, 2.083], [9.372, 8.835, 8.366], [6.335, 7.714, 0.044], [5.833, 5.255, 2.953], [5.387, 2.972, 9.251], [11.987, 10.607, 5.7], [6.319, 8.963, 10.063], [9.264, 11.206, 10.747], [4.211, 3.472, 5.624], [11.198, 0.928, 10.92], [4.707, 0.038, 6.311], [10.825, 4.43, 12.148], [3.633, 7.173, 11.322], [1.709, 0.879, 5.034], [11.3, 12.03, 4.367], [4.651, 3.785, 12.688], [0.444, 2.768, 11.439]], "Te": [[5.903, 8.991, 3.185], [6.356, 12.32, 12.202], [12.599, 2.989, 4.268], [9.317, 6.704, 4.295], [4.332, 10.821, 13.184], [12.385, 9.055, 1.517], [10.504, 0.072, 1.024], [11.987, 4.624, 2.197], [3.604, 1.618, 12.469], [0.977, 7.752, 7.799], [8.318, 10.372, 2.929], [5.437, 12.539, 9.628]]}}, "run_times": ["a learned potential's quench at 0.5 K/ps in LAMMPS, 4 melts to a run, 4 runs (400 to 401 atoms): 6,324 to 6,629 s each on 4 vCPUs (AMD EPYC).", "a learned potential's quench of 6 small cells in LAMMPS (80 atoms): 257 s on 4 vCPUs (AMD EPYC).", "r²SCAN-D3 relaxation, 6 runs (78 to 80 atoms): 130 to 314 s each on 16 vCPUs (AMD EPYC, Intel Xeon).", "r²SCAN-D3 single point, 6 runs (78 to 80 atoms): 7 to 36 s each on 16 vCPUs (AMD EPYC, Intel Xeon).", "HSE06 single point, 6 runs (78 to 80 atoms): 21 to 136 s each on 16 vCPUs (AMD EPYC, Intel Xeon)."]}